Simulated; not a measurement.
{"reaction": "IrH(CO)4 + SiH3N(CH3)2 → Ir(N(CH3)2)(CO)4 + SiH4", "what": "Exchange of ligands in the gas: H on Ir changes places with N(CH3)2 on the Si of SiH3N(CH3)2.", "about": "One reaction of two uncharged molecules in the gas. The first is a precursor for atomic layer or chemical vapour deposition, a fragment of one or the product of its earlier exchanges, and the other a co-reactant, etchant, by-product or radical that it may meet. Such reactions run where doses overlap, and are only analogues of those on a surface. The reaction was listed by rule, so the same pair may react faster in another way, and its molecules may never have been made. Each is taken as a monomer, though some, such as BH3 and many of Al's, dimerise. Formulas show which atoms are joined, and no multiple bonds.", "method": {"program": "PySCF 2.15.1, in Gaussian basis sets with density fitting. Elements beyond Kr have scalar-relativistic core potentials, and lighter ones no relativity.", "search": "The learned potential OrbMol-v2 searched each molecule's shapes, conformers and spins. It sought the path from random guesses with the bonds half made, and by drawing the free molecules together, and followed each saddle down on both sides. Isomers of one complex are taken to interconvert freely.", "structures": "The lowest few forms of each molecule and the lowest path's saddles were relaxed in ωB97X-D3(BJ), in def2-TZVP with def2-SVP on C and H. So were that path's intermediates, and the reactants' complex and the deepest one where the potential binds them by over 34 kJ/mol, in one whole spin. That functional also gave the harmonic vibrations (by finite differences), the dipoles, the Mayer bond orders and the Hirshfeld charges, whose free atoms are spherical, spin-restricted Hartree–Fock ones.", "energies": "Single points on those structures in def2-TZVPD, with no counterpoise correction. ωB97M-V is the main method, and each molecule has the spin that is lowest in it. Open shells are unrestricted, and so is a singlet saddle, pair's complex or molecule with a partly filled d shell, where ωB97X-D3(BJ) finds that lower. Those states were tested for stability only in that functional, from which the others start. The d⁰ molecules of Cr, Ru and Os were tested too, unless a doubt says otherwise, but are taken as open shells only where all four functionals prefer that by 8 kJ/mol or more, since exact exchange favours it. Other singlet molecules are restricted and untested. r²SCAN has no exact exchange, and usually puts barriers too low. Spin–orbit coupling is left out, but for the levels of free O, OH and halogen atoms, which are from separate first-order PBE0 runs in our DFT code.", "thermal_terms": "Ideal gases at 1 bar, of rigid rotors with unscaled harmonic vibrations, each in one conformer. The entropy of modes under about 100 cm⁻¹ is damped by Grimme's formula. All the methods share these terms."}, "known_errors": ["Against measurements on small molecules, ωB97M-V missed three of our five marks. Its reaction enthalpies are off by 7 kJ/mol on average (8%) in 27 cases with no transition metal, which passed, and by 20 (24%) in 14 with one, which missed. Its 16 rates of abstraction are off threefold on average, which passed. Its 12 other rates are off twentyfold, and their changes between like cases by 106%, which missed. The worst are its only two of transition metals: Ti(NMe2)4 with NH3 is ten million times too slow, for no known reason, and Fe(CO)4 with H2, which changes spin, 20,000 times too fast. Its 20 activation energies are off by 7 kJ/mol (42%), which missed. In that order CCSD(T), which lacks that Ti case, is off by 6%, 16%, elevenfold, eightfold and 21%. Four more cases have no calculated rate. Nearly all the rates are of silanes and germanes, and none is of Mo, W, Ru, Rh or Ir, nor of an exchange between centres, a silylation, an addition to an oxo or a transfer of O.", "In 47 random cases with a rate, most of them small, a separate search from other random starts gave one over ten times higher in 1 (2%), by 300,000 times, and over ten times lower in 2.", "DFT refines only the potential's lowest saddle for a stage, unless that fails. "], "molecules": {"IrH(CO)4": {"spin": "singlet", "reacting_bonds": ["Ir–H 1.62 Å, order 0.76"], "charges_e": ["Ir -0.02"], "dipole_D": 0.79, "symmetry_number": 3}, "SiH3N(CH3)2": {"spin": "singlet", "reacting_bonds": ["Si–N 1.72 Å, order 1.11"], "charges_e": ["Si +0.34"], "dipole_D": 1.06, "symmetry_number": 1}, "Ir(N(CH3)2)(CO)4": {"spin": "singlet", "reacting_bonds": ["Ir–N 2.10 Å, order 0.69"], "charges_e": ["Ir +0.09"], "dipole_D": 1.21, "symmetry_number": 1}, "SiH4": {"spin": "singlet", "reacting_bonds": ["Si–H 1.48 Å, order 0.96"], "charges_e": ["Si +0.29"], "dipole_D": 0.0, "symmetry_number": 12}}, "reaction_enthalpy_at_298_K_kJ_mol": {"ωB97M-V": 147.3, "PW6B95-D3(BJ)": 142.5, "PBE0-D3(BJ)": 146.5, "r²SCAN-D4": 137.6, "range": "9.7 kJ/mol, 7% of their mean size", "signs": "agree"}, "of_which_zero_point_kJ_mol": -5.8, "reaction_entropy_at_298_K_J_mol_K": -34.6, "ωB97M-V_reaction_free_energy_at_1_bar_kJ_mol": {"100 °C": 160.6, "200 °C": 164.4, "300 °C": 168.3, "400 °C": 172.2}, "paths": [{"whole_spin": "singlet", "tries": 280, "path": "The lowest found, which DFT didn't confirm whole, so it has no rate. A lower one may exist.", "stages": [{"no_saddle_in_DFT": "The potential has one between the reactants' complex and the products' complex. DFT converged one from it, but its descents didn't reach those minima.", "electronic_energy_of_the_potentials_saddle_over_the_free_reactants_kJ_mol": {"ωB97M-V": 255.0, "PW6B95-D3(BJ)": 232.0, "PBE0-D3(BJ)": 240.0, "r²SCAN-D4": 233.5, "range": "23.0 kJ/mol, 10% of their mean size", "signs": "agree"}}]}], "run_times": ["search over shapes, conformers and spins, with the learned potential OrbMol-v2, 4 runs (5 to 18 atoms): 13 to 68 s each on 4 vCPUs (AMD EPYC, Intel Xeon).", "ωB97X-D3(BJ) relaxations and vibrations, and single points in four functionals, in PySCF (10 atoms): 663 s on 8 vCPUs (AMD EPYC).", "ωB97X-D3(BJ) relaxations and vibrations, and single points in four functionals, in PySCF, 2 runs (5 to 13 atoms): 24 to 245 s each on 4 vCPUs (AMD EPYC).", "ωB97X-D3(BJ) relaxations and vibrations, and single points in four functionals, in PySCF (18 atoms): 1,651 s on 16 vCPUs (Intel Xeon).", "search for a reaction's path, with the learned potential OrbMol-v2, 3 runs (23 atoms): 587 to 1,681 s each on 16 vCPUs (AMD EPYC, Intel Xeon).", "ωB97X-D3(BJ) saddle search and vibrations, and single points in four functionals, in PySCF (23 atoms): 7,009 s on 16 vCPUs (AMD EPYC)."]}